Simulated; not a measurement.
{"formula": "Sc2HfPt3", "space_group": "Immm", "property": "plasma frequency and Fermi velocity", "method": {"name": "r²SCAN", "program": "The DFT code and BoltzTraP2 26.3.1", "known_error": "In our tests on 28 metals, its plasma frequencies missed the measured ones by 13% in the median and were mostly too high, most of all in the magnets Fe and FeSn, at 1.7 and 2.6 times the measured."}, "notes": ["BoltzTraP2 interpolated the bands from 792 irreducible k-points. The sums over the Fermi surface are at 300 K, without spin–orbit coupling. The plasma frequency is Drude's, unscreened. All electrons are taken to have one mean free path λ, which isn't calculated. Correlations that make electrons heavier are left out."], "values": {"plasma_frequency_eV": 3.88, "rms_fermi_velocity_1e5_m_per_s": 4.53, "resistivity_times_mean_free_path_1e-16_ohm_m2": 16.6, "lowest_plasma_frequency_eV": 2.32, "highest_plasma_frequency_eV": 5.09, "resistivity_times_mean_free_path_along_best_axis_1e-16_ohm_m2": 10.6, "resistivity_times_mean_free_path_along_worst_axis_1e-16_ohm_m2": 37.9}, "structure": {"cell": {"a": 3.41, "b": 4.336, "c": 15.084}, "sites": [["Sc", "4i", 0, 0, 0.3226], ["Hf", "2b", 0, 0.5, 0.5], ["Pt", "2d", 0.5, 0, 0.5], ["Pt", "4i", 0, 0, 0.1407]], "relaxed_in": "r²SCAN", "starting_structure": "a guess, made by putting other elements into another crystal's structure, and relaxing or resizing it with learned potentials"}, "ground_state": {"method": "r²SCAN", "program": "dft", "energy_above_hull_meV_per_atom": 9, "magnetic_order": "none"}, "notes_on_the_results": {"notes": ["The plasma frequency is 5.09 eV along a, 3.71 along b and 2.32 along c, with a root mean square of 3.88. On their own k-mesh, these sums have 0.52 states per eV and atom at the Fermi level.", "The resistivity times λ is 10.6 × 10⁻¹⁶ Ω m² along a, 16.5 along b and 37.9 along c, with a harmonic mean of 16.6.", "The remaining notes are on the crystal's structure and ground state.", "Spin–orbit coupling takes the ground state's density of states at the Fermi level from 0.51 to 0.40 per eV per atom."]}, "run_times": {"this_property": ["r²SCAN single point with band energies (6 atoms, 392 k-points, bands at 120 k-points): 18 s on 4 vCPUs (AMD EPYC).", "r²SCAN single point with band energies, 4 runs (6 atoms, 392 k-points): from 8 s (bands at 312 k-points) to 14 s (bands at 320 k-points) on 16 vCPUs (AMD EPYC), summing to 49 s.", "BoltzTraP2, band interpolation and Boltzmann transport, 3 runs (6 atoms, 5 bands): from 5 s (120 irreducible k-points) to 8 s (792 irreducible k-points) on 4 vCPUs (AMD EPYC), summing to 19 s.", "Together these used 16 vCPU-minutes."]}}